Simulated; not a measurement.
{"series": "Adsorption of SiMe3(NMe2) on metals with adsorbed O, beyond DFT", "what_changes": "the metal, with its usual cover of O", "about": "These values are gathered from the members' own records, and the series may have further members that aren't given here. A pair of members is compared in the methods that have both. The methods disagree on it if two put it in opposite orders, each by more than any stated margin, and it's otherwise too close to tell if one is within that margin. Signs are counted likewise. A percentage is null where the mean size is within the margin. Agreement between methods doesn't show that they're right.", "quantities": [{"quantity": "adsorption energy, in eV", "methods_and_checks": ["Plane-wave PAW DFT, with one adsorbate in a periodic slab's cell. A learned potential proposed the poses, r²SCAN+rVV10 relaxed the best, and the other functionals took its lowest structure, which they relaxed again on metals and left as it was elsewhere, so another form may be lower in them. Each value is for the lowest structure found in which the adsorbate stays whole, counted from the clean slab and the free adsorbate, and is negative for binding. A member that reacted in every start, or in effect in its lowest structure, is missing. Reactions weren't searched for and no barrier was calculated, so a member with no remark on a lower product may be only metastable too. Members can also differ in their cell, as each one's coverage shows, and unlike surfaces in their slab's thickness and in how fully they're ended. The methods beyond DFT are single points on r²SCAN+rVV10's structures. The RPA takes the whole slab and PBEsol's orbitals, and rSE adds renormalised single excitations. A CCSD(T)-corrected value is RPA+rSE's on the slab, or failing that r²SCAN+rVV10's, plus CCSD(T)'s difference from it on a capped cluster."], "members": [{"member": "Mo(110), with half a layer of O in threefold hollows (2×1)", "note": "0.9 per nm²; N partly bonded to the surface's Mo at 2.72 Å; in r²SCAN+rVV10 its class is unchecked against measurements; in RPA its class is unchecked against measurements", "RPA": -0.66, "r²SCAN+rVV10": -0.92, "rev-vdW-DF2": -0.73, "vdW-DF2": -0.72}, {"member": "Ru(0001), with a quarter layer of O in hcp hollows (2×2)", "note": "1.0 per nm²; H bonded to the surface's Ru at 2.05 Å; in r²SCAN+rVV10 its class is unchecked against measurements; in RPA its class is unchecked against measurements", "RPA": -0.75, "r²SCAN+rVV10": -1.21, "rev-vdW-DF2": -1.04, "vdW-DF2": -0.75}], "agreement": {"margin": 0.05, "all methods": {"on_each_member's_sign": {"agree": 2, "disagree": 0}, "on_each_pair's_order": {"agree": 0, "disagree": 0, "too_close_to_tell": 1}}, "r²SCAN+rVV10 against RPA": {"on_each_member's_sign": {"agree": 2, "disagree": 0}, "on_each_pair's_order": {"agree": 1, "disagree": 0}, "mean_difference": -0.36, "mean_absolute_difference_as_percent_of_the_mean_size": 51.1, "mean_absolute_difference_in_changes_between_members_as_percent_of_their_mean_size": 222.2}, "rev-vdW-DF2 against RPA": {"on_each_member's_sign": {"agree": 2, "disagree": 0}, "on_each_pair's_order": {"agree": 1, "disagree": 0}, "mean_difference": -0.18, "mean_absolute_difference_as_percent_of_the_mean_size": 25.5, "mean_absolute_difference_in_changes_between_members_as_percent_of_their_mean_size": 244.4}, "vdW-DF2 against RPA": {"on_each_member's_sign": {"agree": 2, "disagree": 0}, "on_each_pair's_order": {"agree": 0, "disagree": 0, "too_close_to_tell": 1}, "mean_difference": -0.03, "mean_absolute_difference_as_percent_of_the_mean_size": 4.3, "mean_absolute_difference_in_changes_between_members_as_percent_of_their_mean_size": 66.7}}}]}